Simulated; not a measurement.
{"series": "Core-level shifts of the host's atoms around a guest on a site of Sn next to an interstitial H in litharge-type SnO", "what_changes": "the guest and the charge, and with them at times the shape or the kind of site", "about": "These values are gathered from the members' own records, and the series may have further members that aren't given here. A pair of members is compared in the methods that have both. The methods disagree on it if two put it in opposite orders, each by more than any stated margin, and it's otherwise too close to tell if one is within that margin. Signs are counted likewise. A percentage is null where the mean size is within the margin. Agreement between methods doesn't show that they're right.", "quantities": [{"quantity": "the O 1s shift of any O that is bonded to H, or else of the defect's own O, or else of the one whose bonds it changes most, or if our count of bonds finds none, of the one within 5.5 Å that has the largest initial-state shift, against its own site in the perfect crystal (or, if it's on none, the mean of the sites), in eV", "methods_and_checks": ["Each is a ΔSCF shift in VASP, with a whole core hole, on r²SCAN's structure in a cell of 120 sites, and is positive for a higher binding energy. A small v is a vacancy. This method missed its lab check: r²SCAN's shifts of hosts' atoms were a mean 56% off those measured for the same bonds at surfaces, at interfaces and in films, mostly too large at charged defects and too small at neutral ones, and its shifts of guests were 89% off. That of Si–H in silicon had the wrong sign, and no metal's line was checked."], "members": [{"member": "K_Sn–H_i(0)", "note": "The O is on or near a site of its own, 1.0 Å from the nearest part of the defect, and has 1 H at 0.98 Å, 3 Sn at 2.28 to 2.39 Å and 1 K at 2.79 Å.", "r²SCAN": 1.4, "HSE06": 1.41, "PBEsol": 1.27}, {"member": "Na_Sn–H_i(0)", "note": "The O is on or near a site of its own, 1.0 Å from the nearest part of the defect, and has 1 H at 0.99 Å, 2 Sn at 2.20 to 2.26 Å and 1 Na at 2.26 Å.", "r²SCAN": 1.28, "HSE06": 1.3, "PBEsol": 1.15}, {"member": "Y_Sn–H_i(0)", "note": "The O is on or near a site of its own, 2.2 Å from the nearest part of the defect, and has 3 Sn at 2.20 to 2.25 Å and 1 Y at 2.22 Å.", "r²SCAN": 0.04, "HSE06": 0.05, "PBEsol": 0.04}], "agreement": {"margin": 0.1, "all methods": {"on_each_member's_sign": {"agree": 2, "disagree": 0, "too_close_to_tell": 1}, "on_each_pair's_order": {"agree": 3, "disagree": 0}}, "HSE06 against r²SCAN": {"on_each_member's_sign": {"agree": 2, "disagree": 0, "too_close_to_tell": 1}, "on_each_pair's_order": {"agree": 3, "disagree": 0}, "mean_difference": 0.0133, "mean_absolute_difference_as_percent_of_the_mean_size": 1.5, "mean_absolute_difference_in_changes_between_members_as_percent_of_their_mean_size": 0.7}, "PBEsol against r²SCAN": {"on_each_member's_sign": {"agree": 2, "disagree": 0, "too_close_to_tell": 1}, "on_each_pair's_order": {"agree": 3, "disagree": 0}, "mean_difference": -0.0867, "mean_absolute_difference_as_percent_of_the_mean_size": 9.6, "mean_absolute_difference_in_changes_between_members_as_percent_of_their_mean_size": 9.6}}}]}